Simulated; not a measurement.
{"series": "The size of vanadium on a site of Ge in crystals with a gap, at the charge -1", "what_changes": "the host", "about": "These values are gathered from the members' own records, and the series may have further members that aren't given here. A pair of members is compared in the methods that have both. The methods disagree on it if two put it in opposite orders, each by more than any stated margin, and it's otherwise too close to tell if one is within that margin. Signs are counted likewise. A percentage is null where the mean size is within the margin. Agreement between methods doesn't show that they're right.", "quantities": [{"quantity": "the relaxation volume with the Fermi level tied to the valence band's edge, in Å³", "methods_and_checks": ["Plane-wave PAW DFT, from supercells' stresses, with each method on its own lattice. Against measurements, and as a share of their mean size, HSE06 missed the volumes of 12 dopants in Si, Ge, GaAs and diamond by 20% on average, the pressure shifts of 16 levels in Si, Ge, GaAs and InP by 19%, and the traceless dipoles of 6 defects in Si and diamond by 26%, with every clear sign right. Most of those levels' shifts are largely the band's own. No other host was checked, and so no oxide or nitride."], "members": [{"member": "germanium", "note": "This volume depends on the supercell, as a larger one changed it by -0.6 Å³ in r²SCAN, or 2% of the host's volume per atom."}, {"member": "rutile GeO2", "HSE06": 4.3, "r²SCAN": 4.4}]}]}